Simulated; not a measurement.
{"series": "Pairs of Ca on a site of Y with a defect on a site of Y in bixbyite Y2O3, at the charge +1", "what_changes": "the partner", "about": "These values are gathered from the members' own records, and the series may have further members that aren't given here. A pair of members is compared in the methods that have both. The methods disagree on it if two put it in opposite orders, each by more than any stated margin, and it's otherwise too close to tell if one is within that margin. Signs are counted likewise. A percentage is null where the mean size is within the margin. Agreement between methods doesn't show that they're right.", "quantities": [{"quantity": "the relaxation volume with the Fermi level tied to the conduction band's edge, in Å³", "methods_and_checks": ["Plane-wave PAW DFT, from supercells' stresses, with each method on its own lattice. Against measurements, and as a share of their mean size, HSE06 missed the volumes of 12 dopants in Si, Ge, GaAs and diamond by 20% on average, the pressure shifts of 16 levels in Si, Ge, GaAs and InP by 19%, and the traceless dipoles of 6 defects in Si and diamond by 26%, with every clear sign right. Most of those levels' shifts are largely the band's own. No other host was checked, and so no oxide or nitride."], "members": [{"member": "Ge on a site of Y", "HSE06": -1.0, "DD-r²SCAN": -1.9, "r²SCAN": -2.2}, {"member": "Hf on a site of Y", "HSE06": 0.2, "DD-r²SCAN": 0.0, "HSEsol": -0.3}, {"member": "Si on a site of Y", "HSE06": -3.4, "DD-r²SCAN": -4.2, "r²SCAN": -4.6}, {"member": "Zr on a site of Y", "HSE06": 0.8, "DD-r²SCAN": 0.7, "HSEsol": 0.3}], "agreement": {"margin": 0.7, "all methods": {"on_each_member's_sign": {"agree": 2, "disagree": 0, "too_close_to_tell": 2}, "on_each_pair's_order": {"agree": 5, "disagree": 0, "too_close_to_tell": 1}}, "DD-r²SCAN against HSE06": {"on_each_member's_sign": {"agree": 2, "disagree": 0, "too_close_to_tell": 2}, "on_each_pair's_order": {"agree": 5, "disagree": 0, "too_close_to_tell": 1}, "mean_difference": -0.5, "mean_absolute_difference_as_percent_of_the_mean_size": 37.0, "mean_absolute_difference_in_changes_between_members_as_percent_of_their_mean_size": 21.7}, "r²SCAN against HSE06": {"on_each_member's_sign": {"agree": 2, "disagree": 0}, "on_each_pair's_order": {"agree": 1, "disagree": 0}, "mean_difference": -1.2, "mean_absolute_difference_as_percent_of_the_mean_size": 54.5, "mean_absolute_difference_in_changes_between_members_as_percent_of_their_mean_size": 0.0}, "HSEsol against HSE06": {"on_each_member's_sign": {"agree": 0, "disagree": 0, "too_close_to_tell": 2}, "on_each_pair's_order": {"agree": 0, "disagree": 0, "too_close_to_tell": 1}, "mean_difference": -0.5, "mean_absolute_difference_as_percent_of_the_mean_size": null, "mean_absolute_difference_in_changes_between_members_as_percent_of_their_mean_size": null}}}]}